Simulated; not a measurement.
{"property": "nucleation of a metal on a surface: a small cluster, flat against heaped", "metal": "W", "atoms": 5, "substrate": "bare β-Si₃N₄(0001)", "series": ["W clusters on bare β-Si₃N₄(0001), by the number of atoms", "Clusters of 5 atoms on bare β-Si₃N₄(0001), by the metal", "Clusters of 5 W atoms, by the substrate"], "slab": "The slab was cut from the bulk crystal, with five atomic planes. Its lowest layers are held at the bulk's places, and their cut bonds are capped with H. Its top was annealed with the learned potential PET-MAD-S 1.6, and r²SCAN+rVV10 then chose among several forms. Its cell has 123 atoms. This is the cleaved face, whose threefold Si and twofold N atoms have states in the gap. The crystal's own narrow channels run straight through the slab, to its held back. So a structure in which the slab's atoms have moved far can count some of that gain as binding.", "method": "Plane-wave PAW DFT, with a dipole correction, a 2×2 k-mesh and 0.03 eV of Gaussian smearing, from which the energies are extrapolated to none. r²SCAN+rVV10 (cutoff 510 eV) chose the structures. PBEsol (510 eV) and rev-vdW-DF2 (510 eV) relaxed those again wherever they give a value, with no wider search. All are on r²SCAN+rVV10's lattice. In the DFT code each final energy had a search for lower electronic states with collinear spins, which doesn't try every magnetic order. There is no spin–orbit, zero-point or thermal term, and no vibrations were calculated. The free atom is in each method's lowest state, which needn't be the real atom's.", "search": "The learned potentials PET-MAD-S v1.6.0 and PET-OMat-S v1.0.0 (with D3) and a third one relaxed 550 random, grown and altered starts, and any that split or came within 4.3 Å of its periodic image was dropped. r²SCAN+rVV10 at 450 eV on a 1×1 k-mesh shifted off Γ began to relax 28 of their low structures, and went on with 9, of which 4 had the full settings. A potential also chose some of the relaxations' steps, but every structure here ends on DFT's own forces (at most 0.06 eV/Å, or 0.08 in the other relaxed methods).", "definitions": "A cluster is heaped if an atom sits on top of others, or stands over 1.2 Å above one and clearly further from the slab, so an upright one counts. Any other is called flat, and can be tilted, puckered or even three-dimensional. Either may be a saddle. One under which a bond of the slab has parted counts apart, as reacted. Reactions, alloying and defects weren't searched for. But for their difference, the energies are of the lower of flat and heaped, and a positive binding is a gain.", "known_errors": "This method missed our own marks against measurements. In r²SCAN+rVV10, dimers' binding on metals had a median error of 47% (0.09 eV; always guessing the measured median gives 34%), too strong in 6 of 14, with the right sign in 10 of 11 changes over 0.1 eV. Lone atoms' binding, nearly all on metals, had a median error of 26% (0.53 eV; always guessing the measured median gives 15%), too strong in 21 of 26, with the right sign in 48 of 62 changes over 0.1 eV. Whether the flat cluster of six is the lower gave the observed wetting in 50 of 59 pairs, and wrongly said 'wets' in 9 and 'does not wet' in 0, while guessing that metals alone are wetted gets 50. No nitride, silica or passivated face was among these. A search of twice the effort from another seed, on 25 random pairs of this sort, ended over 0.1 eV lower for 8 of 129 structures and as much higher for 1 (by at most 1.2 eV, or 11% of that one's binding against free atoms). It found 6 forms that the first hadn't, and missed 3. With a denser mesh (and a metal one layer thicker) or a wider sheet, the binding per atom of 12 clusters of four against free atoms moved by at most 0.09 eV (2%). Heaped less flat moved by at most 0.11 eV (10% of its mean size), but for one case whose new search missed the lowest heap, by 2.0 eV.", "doubts": ["Some of these results are doubtful; see the notes after them."], "note": "Its flat form's atoms differ in height by 1.1 Å, so that form isn't a level layer.", "energies_eV": {"heaped less flat, for the whole cluster (positive if flat is lower)": {"r²SCAN+rVV10": 0.73, "PBEsol": 0.0, "rev-vdW-DF2": 0.27}, "binding per atom, against lone adatoms": {"r²SCAN+rVV10": -0.1, "PBEsol": -0.03, "rev-vdW-DF2": 0.04}, "binding of the last atom, against a lone adatom": {"r²SCAN+rVV10": -0.19, "PBEsol": -0.36, "rev-vdW-DF2": -0.29}, "energy per atom over the bulk metal": {"r²SCAN+rVV10": 1.76, "PBEsol": 1.76, "rev-vdW-DF2": 1.63}, "binding per atom, against free atoms": {"r²SCAN+rVV10": 6.59, "PBEsol": 7.39, "rev-vdW-DF2": 7.1}, "binding against two clusters, of 3 and 2 atoms": {"r²SCAN+rVV10": -0.91, "PBEsol": -1.3, "rev-vdW-DF2": -0.98}}, "agreement_on_the_sign": {"heaped less flat, for the whole cluster (positive if flat is lower)": "too close to tell, as a value is within 0.05 eV of zero", "binding per atom, against lone adatoms": "too close to tell, as a value is within 0.04 eV of zero"}, "reacted_over_the_lowest_intact_in_r²SCAN+rVV10_eV": 0.0, "structures_in_r²SCAN+rVV10": {"surface_cell_ang": [[13.16, 0.0], [-6.58, 11.4]], "flat": {"shape": "planar", "raised_atoms": 0, "distances_between_neighbours_ang": [2.33, 2.36, 2.49, 2.62, 2.83, 2.93], "each_atom's_nearest_in_the_slab_ang": ["N 2.03", "N 2.04", "N 1.97", "N 1.93", "N 1.99, N 2.16, N 2.17"], "heights_over_the_clean_slab's_highest_atom_but_H_ang": [1.43, 1.27, 1.28, 1.1, 0.37], "largest_move_of_a_slab_atom_but_H_ang": 0.44, "bader_charge_e": 3.2, "atoms'_Hirshfeld_moments_muB": [-0.1, 1.0, -0.1, 1.0, -0.1], "moment_of_the_cell_muB": 2.0, "highest_filled_and_lowest_empty_level_on_the_mesh_from_the_vacuum_eV": [-4.79, -3.98], "binding_within_the_cluster_lifted_off_and_frozen_eV": 13.72, "binding_of_that_frozen_cluster_to_the_slab_eV": 19.24, "distance_to_its_periodic_image_ang": 8.0, "atoms_from_its_middle_ang": ["W -0.16 -2.48 0.34", "W -0.02 -0.01 0.18", "W 2.13 1.49 0.19", "W 0.22 2.81 0.01", "W -2.16 -1.80 -0.72"], "nearest_slab_atoms_ang": ["N 0.67 4.07 -1.39", "N 2.94 0.62 -1.38", "N -3.43 -3.20 -1.33", "N 0.61 -3.47 -1.25", "N -1.26 0.04 -1.45", "N -1.39 -2.22 -2.69", "Si -3.19 -2.43 -2.91", "Si 1.90 -0.77 -1.28", "Si -1.77 1.73 -1.24", "Si 2.38 3.70 -1.25", "Si -4.25 -0.07 -1.24", "N -3.74 -0.83 -2.83", "Si -0.62 -0.63 -2.89", "Si -0.34 4.04 -2.78", "N -1.29 2.56 -2.76", "Si 2.35 -3.80 -1.24", "Si -0.29 -3.63 -2.73", "Si 3.58 1.40 -2.78", "N 1.06 -0.82 -2.84"]}, "heaped": {"shape": "three-dimensional", "raised_atoms": 4, "distances_between_neighbours_ang": [2.43, 2.43, 2.43, 2.64, 2.64, 2.64, 2.77, 2.77, 2.77], "each_atom's_nearest_in_the_slab_ang": ["N 2.17, Si 2.46", "N 2.28, N 2.28, N 2.28, N 2.41, N 2.41, N 2.41", "N 2.17, Si 2.46", "N 2.17, Si 2.46", "Si 4.27"], "heights_over_the_clean_slab's_highest_atom_but_H_ang": [1.47, -0.84, 1.47, 1.47, 3.37], "largest_move_of_a_slab_atom_but_H_ang": 0.55, "bader_charge_e": 2.68, "atoms'_Hirshfeld_moments_muB": [-0.2, 0.3, -0.2, -0.2, 0.2], "moment_of_the_cell_muB": 0.0, "highest_filled_and_lowest_empty_level_on_the_mesh_from_the_vacuum_eV": [-4.28, -3.28], "binding_within_the_cluster_lifted_off_and_frozen_eV": 16.83, "binding_of_that_frozen_cluster_to_the_slab_eV": 15.4, "distance_to_its_periodic_image_ang": 10.8, "atoms_from_its_middle_ang": ["W -0.62 -1.39 0.08", "W 0.00 0.00 -2.23", "W 1.51 0.16 0.08", "W -0.90 1.23 0.08", "W 0.00 0.00 1.98"], "nearest_slab_atoms_ang": ["N -1.82 -1.27 -1.71", "N -0.19 2.22 -1.71", "N 2.01 -0.95 -1.71", "N 1.84 1.29 -3.09", "N 0.20 -2.24 -3.09", "N -2.04 0.95 -3.09", "Si 1.06 -2.37 -1.41", "Si -2.58 0.26 -1.41", "Si 1.52 2.11 -1.41", "Si 2.73 -0.22 -3.09", "Si -1.17 2.47 -3.09", "Si -1.56 -2.25 -3.09", "N -0.22 2.42 -4.56", "N 2.20 -1.02 -4.56", "N -1.98 -1.40 -4.56"]}, "reacted": {"shape": "three-dimensional", "distances_between_neighbours_ang": [2.32, 2.44, 2.58, 2.61, 2.86, 2.9], "each_atom's_nearest_in_the_slab_ang": ["N 1.93, N 2.04", "N 2.03", "N 2.10, N 2.14, N 2.18", "N 2.06", "N 2.01"], "heights_over_the_clean_slab's_highest_atom_but_H_ang": [0.21, 1.22, 0.38, 1.38, 1.54], "slab_bonds_parted": {"N–Si": 1, "Si–Si": 1}, "largest_move_of_a_slab_atom_but_H_ang": 1.35, "bader_charge_e": 3.42, "atoms'_Hirshfeld_moments_muB": [-0.7, 0.8, -0.8, 0.3, 0.2], "moment_of_the_cell_muB": 0.0, "highest_filled_and_lowest_empty_level_on_the_mesh_from_the_vacuum_eV": [-4.3, -3.75], "distance_to_its_periodic_image_ang": 8.0, "atoms_from_its_middle_ang": ["W -2.67 0.65 -0.74", "W -0.05 0.14 0.28", "W 2.58 -0.76 -0.57", "W 2.28 1.31 0.44", "W -2.14 -1.33 0.59"], "nearest_slab_atoms_ang": ["N -3.24 -1.17 -1.09", "N 0.59 -0.94 -1.32", "N -2.00 2.48 -1.31", "N 2.59 2.49 -1.22", "N 4.50 -1.27 -1.25", "N 2.63 0.09 -2.58", "N -3.98 1.25 -2.62", "Si -0.61 -2.25 -1.10", "Si -0.34 2.18 -1.07", "Si -5.02 1.33 -1.08", "Si 3.69 -1.36 -2.78", "Si 2.23 -3.43 -1.05", "N 2.58 -2.63 -2.70", "Si -2.94 2.71 -2.69", "Si 0.86 -0.02 -2.74", "Si 3.27 1.75 -2.64", "Si 1.90 3.99 -1.43", "N 0.21 1.55 -2.69", "Si -3.19 -2.08 -2.59"]}}, "lone_adatom": {"binding_against_the_free_atom_eV": {"r²SCAN+rVV10": 6.69, "PBEsol": 7.42, "rev-vdW-DF2": 7.06}, "in_r²SCAN+rVV10": {"each_atom's_nearest_in_the_slab_ang": ["N 1.95, N 2.17"], "heights_over_the_clean_slab's_highest_atom_but_H_ang": [0.36], "largest_move_of_a_slab_atom_but_H_ang": 0.5, "bader_charge_e": 1.35, "atoms'_Hirshfeld_moments_muB": [1.9], "moment_of_the_cell_muB": 2.0, "highest_filled_and_lowest_empty_level_on_the_mesh_from_the_vacuum_eV": [-5.41, -3.82]}}, "free_atom's_unpaired_electrons": {"r²SCAN+rVV10": 6.0, "PBEsol": 6.0, "rev-vdW-DF2": 6.0, "HSE06+D3(BJ)": 6.0}, "bulk_metal_cohesive_energy_eV": {"r²SCAN+rVV10": 8.35, "PBEsol": 9.14, "rev-vdW-DF2": 8.73}, "clean_slab_in_r²SCAN+rVV10": {"band_edges_from_the_vacuum_on_a_3x3_mesh_through_Gamma_eV": [-6.19, -3.34]}, "other_runs": "Those of the lone adatom, the clean slab and the other references are in this pair's record of two atoms, and each smaller cluster's in its own.", "notes_on_the_results": {"doubts": ["An atom of the heaped cluster lies 0.8 Å below the slab's highest atom but H, and so in the surface or a hollow of it.", "The lone adatom is only metastable. A separate search found one that stretches or opens a bond of the surface, and is more strongly bound by 0.38 eV in PBEsol (5% of its binding), 0.36 eV in rev-vdW-DF2 (5% of its binding) and 0.36 eV in r²SCAN+rVV10 (5% of its binding).", "With 2 W a reacted structure lies lower in r²SCAN+rVV10, so the intact ones that the energies use are only metastable."]}, "run_times": ["relaxations with a learned potential, and not DFT, 5 runs (128 atoms): 1 to 22 s each on one shared H100.", "search for a cluster's structures on the learned potential PET-MAD-S v1.6.0 (128 atoms): 1,321 s on 8 vCPUs (AMD EPYC).", "search for a cluster's structures on the learned potential PET-OMat-S v1.0.0 (128 atoms): 1,300 s on 8 vCPUs (AMD EPYC).", "r²SCAN+rVV10 points of a first look at a cluster, in the DFT code, 13 runs (128 atoms): 204 to 1,207 s each on 8 vCPUs (AMD EPYC, Intel Xeon).", "r²SCAN+rVV10 points of a first look at a cluster (first steps chosen on PET-MAD-S v1.6.0, corrected to them), in the DFT code, 7 runs (128 atoms): 244 to 429 s each on 8 vCPUs (AMD EPYC, Intel Xeon).", "r²SCAN+rVV10 points of a first look at a cluster (first steps chosen on PET-OMat-S v1.0.0, corrected to them), in the DFT code, 8 runs (128 atoms): 273 to 719 s each on 8 vCPUs (AMD EPYC, Intel Xeon).", "r²SCAN+rVV10 points that relax a cluster (first steps chosen on PET-OMat-S v1.0.0, corrected to them), in the DFT code, 3 runs (128 atoms): 161 to 2,440 s each on 8 vCPUs (AMD EPYC, Intel Xeon).", "r²SCAN+rVV10 points that relax a cluster, in the DFT code, 2 runs (128 atoms): 331 to 607 s each on 8 vCPUs (AMD EPYC).", "r²SCAN+rVV10 points that relax a cluster (first steps chosen on PET-MAD-S v1.6.0, corrected to them), in the DFT code, 4 runs (128 atoms): 126 to 374 s each on 8 vCPUs (AMD EPYC).", "r²SCAN+rVV10 points that relax a cluster, with the search for lower states, in the DFT code, 2 runs (128 atoms): 965 to 1,160 s each on 16 vCPUs (AMD EPYC, Intel Xeon).", "r²SCAN+rVV10 points that relax a cluster, with the search for lower states (first steps chosen on PET-MAD-S v1.6.0, corrected to them), in the DFT code, 2 runs (128 atoms): 523 to 1,974 s each on 16 vCPUs (AMD EPYC, Intel Xeon).", "PBEsol points that relax a cluster, with the search for lower states, in the DFT code (128 atoms): 2,967 s on 16 vCPUs (Intel Xeon).", "rev-vdW-DF2 points that relax a cluster, with the search for lower states, in the DFT code (128 atoms): 1,055 s on 16 vCPUs (Intel Xeon).", "r²SCAN+rVV10 single points of a cluster lifted off its slab, with the search for lower states, in the DFT code, 2 runs (5 atoms): 69 to 704 s each on 8 vCPUs (AMD EPYC, AMD EPYC 9755).", "PBEsol points that relax a cluster, with the search for lower states (first steps chosen on PET-MAD-S v1.6.0, corrected to them), in the DFT code (128 atoms): 854 s on 16 vCPUs (Intel Xeon).", "rev-vdW-DF2 points that relax a cluster, with the search for lower states (first steps chosen on PET-MAD-S v1.6.0, corrected to them), in the DFT code (128 atoms): 634 s on 16 vCPUs (AMD EPYC 9755)."]}